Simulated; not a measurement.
{"formula": "Mn4Al13Si4", "space_group": "F-43m", "property": "phonon spectrum", "method": {"name": "harmonic phonons by finite displacements in r²SCAN", "program": "The DFT code for the forces and phonopy 4.13 for the interpolation, with our own scripts for the force constants and sums", "known_error": "In our tests on crystals that r²SCAN makes magnetic metals, the highest optical frequency at Γ, without any longitudinal shift, was typically 4% from the measured one and at worst 19% (12 crystals), but it gave a stable ferromagnet (hcp Co) a large imaginary mode in two programs."}, "notes": ["The force constants are from frozen waves at 4 distinct wavevectors, on a superlattice that is at least 15 Å across.", "Its magnetic state has less symmetry than its space group, as has any distortion that comes with it, which can split modes, and where it makes two kinds of one named point, the softer is listed.", "The electrons are smeared by 0.15 eV, which weakens any anomaly that comes from the Fermi surface.", "The sums over the modes are given whether or not the crystal survives to each temperature, and leave out anharmonicity, thermal expansion, the electrons' part and the spins' part.", "The forces are those of its calculated ferrimagnetic order at 0 K.", "The k-points can move a metal's low modes far: in our tests a denser mesh raised one by half in one metal, and made a large imaginary one real in another.", "An instability that the Fermi surface causes between the calculated wavevectors could be missed, as could a weak one to a uniform strain.", "The Debye temperature is that of a Debye spectrum with the same mean frequency, and can lie far from the usual one, which rests on the sound waves.", "The dispersion's lines are in the reciprocal axes of the conventional cell, and run from Γ up to the wave that doubles the primitive cell. A point with * is interpolated, which is least sure for the lowest branches, and can make a real mode imaginary. The moments make some equivalent directions unlike. Each line is only one of those, and its indices don't say which.", "The remaining notes are on the crystal's structure and ground state.", "r²SCAN can give a metal moments that are too large, or that the real one lacks, and can choose the wrong order."], "caution": "The crystal's structure or ground state is in some doubt; see the notes after the results.", "structure": {"cell": {"a": 10.761}, "sites": [["Mn", "16e", 0.343, 0.343, 0.343], ["Al", "4a", 0, 0, 0], ["Al", "24f", 0.3058, 0, 0], ["Al", "24g", 0.5605, 0.25, 0.25], ["Si", "16e", 0.1289, 0.1289, 0.1289]], "relaxed_in": "r²SCAN", "starting_structure": "a guess, made by putting other elements into another crystal's structure, and relaxing or resizing it with learned potentials"}, "values": {"has_imaginary_modes": false, "highest_frequency_cm-1": 487, "optical_frequencies_at_gamma_cm-1": [134, 134, 142, 144, 144, 159, 159, 161, 169, 172, 172, 180, 180, 183, 198, 198, 207, 210, 210, 212, 212, 214, 228, 228, 232, 245, 245, 245, 246, 246, 261, 264, 264, 265, 280, 291, 291, 292, 295, 300, 300, 302, 302, 304, 305, 325, 327, 327, 344, 344, 403, 403, 404, 408, 413, 413, 438, 483, 483, 486], "frequencies_at_zone_boundary_cm-1": {"L": [98, 99, 121, 122, 124, 136, 141, 158, 161, 166, 166, 168, 169, 171, 183, 187, 190, 197, 200, 200, 203, 203, 208, 209, 213, 216, 216, 223, 224, 225, 228, 246, 249, 250, 255, 256, 258, 264, 279, 285, 288, 291, 297, 300, 300, 304, 324, 329, 336, 337, 338, 345, 345, 397, 401, 403, 406, 415, 420, 441, 481, 485, 486], "X": [101, 104, 116, 117, 131, 143, 144, 145, 154, 158, 160, 171, 174, 179, 180, 187, 193, 194, 198, 200, 204, 209, 210, 212, 213, 216, 218, 227, 232, 238, 245, 245, 250, 258, 258, 263, 265, 266, 272, 277, 278, 282, 283, 296, 297, 306, 323, 323, 330, 332, 339, 341, 346, 396, 399, 403, 406, 422, 424, 442, 475, 486, 486]}, "dispersion_cm-1": {"(ζ, 0, 0)": {"ζ = 0": [0, 0, 0, 134, 134, 142, 144, 144, 159, 159, 161, 169, 172, 172, 180, 180, 183, 198, 198, 207, 210, 210, 212, 212, 214, 228, 228, 232, 245, 245, 245, 246, 246, 261, 264, 264, 265, 280, 291, 291, 292, 295, 301, 301, 302, 302, 304, 305, 325, 327, 327, 344, 344, 403, 403, 404, 408, 413, 413, 438, 483, 483, 486], "ζ = 1/2*": [63, 64, 113, 131, 132, 133, 141, 150, 152, 160, 166, 166, 170, 175, 177, 180, 182, 197, 200, 201, 203, 211, 214, 214, 215, 223, 224, 228, 231, 235, 246, 250, 251, 256, 260, 260, 262, 274, 276, 285, 288, 291, 295, 296, 300, 303, 315, 316, 332, 333, 340, 342, 342, 398, 401, 404, 405, 417, 418, 440, 480, 485, 486], "ζ = 1": [101, 104, 116, 117, 131, 143, 144, 145, 154, 158, 160, 171, 174, 179, 180, 187, 193, 194, 198, 200, 204, 209, 210, 212, 213, 216, 218, 227, 232, 238, 245, 245, 250, 258, 258, 263, 265, 266, 272, 277, 278, 282, 283, 296, 297, 306, 323, 323, 330, 332, 339, 341, 346, 396, 399, 403, 406, 422, 424, 442, 475, 486, 486]}, "(ζ, ζ, 0)": {"ζ = 0": [0, 0, 0, 134, 134, 142, 144, 144, 159, 159, 161, 169, 172, 172, 180, 180, 183, 198, 198, 207, 210, 210, 212, 212, 214, 228, 228, 232, 245, 245, 245, 246, 246, 261, 264, 264, 265, 280, 291, 291, 292, 295, 301, 301, 302, 302, 304, 305, 325, 327, 327, 344, 344, 403, 403, 404, 408, 413, 413, 438, 483, 483, 486], "ζ = 1/2*": [88, 94, 124, 127, 129, 139, 144, 151, 153, 157, 160, 162, 174, 175, 179, 187, 193, 198, 200, 201, 203, 205, 209, 212, 217, 220, 224, 224, 226, 233, 241, 244, 249, 254, 255, 260, 261, 264, 269, 283, 286, 289, 295, 296, 302, 307, 323, 324, 332, 337, 339, 342, 344, 398, 400, 403, 406, 419, 419, 443, 477, 485, 487], "ζ = 1": [101, 104, 116, 117, 131, 143, 144, 145, 154, 158, 160, 171, 174, 179, 180, 187, 193, 194, 198, 200, 204, 209, 210, 212, 213, 216, 218, 227, 232, 238, 245, 245, 250, 258, 258, 263, 265, 266, 272, 277, 278, 282, 283, 296, 297, 306, 323, 323, 330, 332, 339, 341, 346, 396, 399, 403, 406, 422, 424, 442, 475, 486, 486]}, "(ζ, ζ, ζ)": {"ζ = 0": [0, 0, 0, 134, 134, 142, 144, 144, 159, 159, 161, 169, 172, 172, 180, 180, 183, 198, 198, 207, 210, 210, 212, 212, 214, 228, 228, 232, 245, 245, 245, 246, 246, 261, 264, 264, 265, 280, 291, 291, 292, 295, 301, 301, 302, 302, 304, 305, 325, 327, 327, 344, 344, 403, 403, 404, 408, 413, 413, 438, 483, 483, 486], "ζ = 1/4*": [60, 61, 96, 133, 134, 136, 142, 147, 153, 156, 166, 169, 170, 172, 180, 182, 183, 199, 201, 202, 203, 208, 214, 217, 217, 223, 225, 227, 232, 234, 245, 246, 246, 254, 260, 260, 261, 268, 281, 289, 290, 295, 296, 298, 303, 303, 317, 319, 331, 334, 336, 342, 343, 399, 402, 405, 405, 415, 417, 439, 482, 484, 486], "ζ = 1/2": [98, 99, 121, 122, 124, 136, 141, 158, 161, 166, 166, 168, 169, 171, 183, 187, 190, 197, 200, 200, 203, 203, 208, 209, 213, 216, 216, 223, 224, 225, 228, 246, 249, 250, 255, 256, 258, 264, 279, 285, 288, 291, 297, 300, 300, 304, 324, 329, 336, 337, 338, 345, 345, 397, 401, 403, 406, 415, 420, 441, 481, 485, 486]}}, "density_of_states": {"bin_width_cm-1": 25, "percent_of_modes": [0, 0, 0, 1, 4, 7, 9, 9, 13, 9, 10, 8, 5, 9, 0, 2, 7, 2, 0, 5]}, "mean_frequency_cm-1": 259, "mean_frequency_by_element_cm-1": {"Mn": 247, "Al": 245, "Si": 319}, "debye_temperature_of_the_mean_frequency_K": 497, "widest_gap_cm-1": 50, "branch_groups": [{"branches": 53, "range_cm-1": [0, 346], "kinetic_energy_percent": {"Al": 63, "Mn": 20, "Si": 16}}, {"branches": 6, "range_cm-1": [396, 424], "kinetic_energy_percent": {"Al": 76, "Mn": 15}}, {"branches": 1, "range_cm-1": [438, 447], "kinetic_energy_percent": {"Si": 77, "Mn": 14}}, {"branches": 3, "range_cm-1": [474, 487], "kinetic_energy_percent": {"Si": 66, "Al": 28}}], "zero_point_energy_meV_per_atom": 48.2, "vibrational_free_energy_meV_per_atom": {"50 K": 48, "100 K": 47, "200 K": 36, "298 K": 17, "600 K": -83, "1000 K": -273}, "vibrational_entropy_J_per_K_mol_atoms": {"50 K": 0.8, "100 K": 4.9, "200 K": 14.9, "298 K": 23.0, "600 K": 39.2, "1000 K": 51.6}, "isochoric_heat_capacity_J_per_K_mol_atoms": {"50 K": 2.5, "100 K": 10.0, "200 K": 18.6, "298 K": 21.7, "600 K": 24.1, "1000 K": 24.6}, "isochoric_specific_heat_at_298_K_J_per_g_K": 0.666, "mean_on_site_force_constant_N_per_m": {"Mn": 223, "Al": 108, "Si": 189}, "rms_displacement_along_one_axis_at_298_K_Å": {"Mn": 0.064, "Al": 0.087, "Si": 0.073}, "rms_displacement_along_one_axis_at_0_K_Å": {"Mn": 0.038, "Al": 0.054, "Si": 0.048}}, "ground_state": {"method": "r²SCAN", "program": "dft", "energy_above_hull_meV_per_atom": 48, "magnetic_order": "ferrimagnetic", "kind_of_order_is_decided_in_this_method": false}, "notes_on_the_results": {"notes": ["The zone's boundary is listed only where a wave doubles the cell. The softest mode there has 53% of its kinetic energy on Al, 30% on Mn and 17% on Si, and moves the atoms mostly across the wavevector. Al moves furthest.", "The remaining notes are on the crystal's structure and ground state.", "The magnetic order is undecided, since the lowest states are too close to rank with confidence.", "In its magnetic order, a distortion strains the crystal by up to 0.3% and shifts atoms by up to 0.03 Å, which is averaged out in the structure that is given."]}, "run_times": {"this_property": ["r²SCAN single point, 118 runs (spin-polarised): from 31 s (21 atoms, 400 k-points) to 14 min (42 atoms, 200 k-points) on 16 vCPUs, summing to 8.8 h.", "phonopy, phonon spectrum and thermal properties from given force constants (21 atoms): 3 s on 4 vCPUs (Intel Xeon).", "phonopy, phonon density of states from given force constants (21 atoms): 3 s on 4 vCPUs (Intel Xeon).", "phonopy, phonon dispersion from given force constants (21 atoms): 1 s on 4 vCPUs (Intel Xeon).", "Together these used 142 vCPU-hours."]}}